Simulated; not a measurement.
{"property": "segregation of a dopant, solute or vacancy to a planar fault", "host": "Ge", "host_structure": "diamond-cubic", "fault": "extrinsic stacking fault on (1 1 1)", "guest": "Al on a site of Ge, at a charge of −1", "series": ["Guests on sites of Ge at the extrinsic stacking fault on (1 1 1) in diamond-cubic Ge"], "definition": "A segregation energy is that of the cell with the guest at a site, less that with it at the reference, 11.1 Å from the fault's middle. A negative one means that the fault binds the guest. The cell has a uniform background of opposite charge, and no free carriers. The record is for this charge alone, which needn't be the stable one.", "method": "r²SCAN in VASP 6.6.1, with plane waves and PAW, in a fixed periodic cell of 168 sites, in which the faults lie 23 Å apart and the guest 13.9 Å from its images. The learned potential PET-MAD, which knows no charge, relaxed 24 starts, with the guest or its neighbours pushed off each site. r²SCAN relaxed every atom, from each ideal site, shaken and without symmetry. It took the PAW files Ge and Al, and our own optimiser moved the atoms. Any Bader charges are critic2's, on VASP's grid, and any moments are within the PAW spheres. The plane waves had a cutoff of 350 eV, with Gaussian smearing of 0.01 eV, and energies are taken to zero width. The k-mesh was 2×2×1, shifted off Γ. Each final structure was run with and without spin, unless it had closed shells and a gap of over 0.4 eV, and the lower state kept. HSE06 and PBEsol repeated the main sites as single points on r²SCAN's structures, at 350 and 350 eV. The structures were scaled by 1.004 for PBEsol, which brings the pure host to that functional's own volume. HSE06 began from r²SCAN's spin, at the one k-point (¼, ¼, ¼) and with a coarser grid for the orbitals, and its energies add r²SCAN's change from those to its own mesh and grid. There is no spin–orbit coupling, and no vibration or temperature. Neighbours are listed out to 3.00 Å, or to 1.22 times the nearest one's distance if that is more. The clean fault's and the perfect crystal's values are from smaller cells, with their own meshes and cutoffs. VASP's warning BRMIX is harmless where it comes from starting a charged cell with neutral atoms' densities.", "known_errors": "No segregation energy has been checked against a measurement. Wider or longer cells moved ten guests' energies by 0.003 eV (3%) on average, and at most by 0.019. A search with about three times the starts, and harder shakes, changed one of 32 cases drawn at random by over 0.01 eV: an interstitial H, by 0.08. None of those guests had a lone pair. Any checks and tests that are quoted were made in another program, our DFT code, on like cells. On 33 cases in semiconductors, the two programs' segregation energies differed on average by 0.005 eV (2%) in r²SCAN and 0.004 (2%) in HSE06, and at most by 0.04 of 1.5 eV.", "segregation_energy_on_the_site_nearest_the_fault's_middle_eV": {"r2SCAN": 0.005, "HSE06": 0.005, "PBEsol": 0.004}, "agreement": "Every method is within 0.01 of zero.", "lowest_site_near_the_fault": {"height_ang": -4.53, "segregation_energy_eV": {"r2SCAN": 0.004, "HSE06": 0.002, "PBEsol": 0.006}}, "sites": [{"height_ang": -1.23, "segregation_energy_eV": {"r2SCAN": 0.005, "HSE06": 0.005, "PBEsol": 0.004}, "r2SCAN": {"without_the_guest": {"stacking": "cubic", "neighbours_ang": "4 Ge at 2.459"}, "neighbours_ang": "4 Ge at 2.453", "move_off_the_site_ang": 0.01, "bader_charge_e": 1.8, "gap_on_a_mesh_that_misses_the_band_edges_eV": 0.8}}, {"height_ang": -2.05, "segregation_energy_eV": {"r2SCAN": 0.008, "HSE06": 0.008, "PBEsol": 0.011}, "r2SCAN": {"without_the_guest": {"stacking": "hexagonal", "neighbours_ang": "3 Ge at 2.460, 1 Ge at 2.480"}, "neighbours_ang": "3 Ge at 2.452, 1 Ge at 2.471", "move_off_the_site_ang": 0.01, "bader_charge_e": 1.8, "gap_on_a_mesh_that_misses_the_band_edges_eV": 0.8}}, {"height_ang": -4.53, "segregation_energy_eV": {"r2SCAN": 0.004, "HSE06": 0.002, "PBEsol": 0.006}, "r2SCAN": {"without_the_guest": {"stacking": "hexagonal", "neighbours_ang": "3 Ge at 2.460, 1 Ge at 2.480"}, "neighbours_ang": "3 Ge at 2.453, 1 Ge at 2.471", "move_off_the_site_ang": 0.01, "bader_charge_e": 1.8, "gap_on_a_mesh_that_misses_the_band_edges_eV": 0.81}}, {"height_ang": -5.35, "segregation_energy_eV": {"r2SCAN": 0.005}, "r2SCAN": {"without_the_guest": {"stacking": "cubic", "neighbours_ang": "4 Ge at 2.460"}, "neighbours_ang": "4 Ge at 2.454", "move_off_the_site_ang": 0.01, "bader_charge_e": 1.8, "gap_on_a_mesh_that_misses_the_band_edges_eV": 0.8}}, {"height_ang": -8.63, "segregation_energy_eV": {"r2SCAN": 0.002}, "r2SCAN": {"without_the_guest": {"stacking": "cubic", "neighbours_ang": "4 Ge at 2.460"}, "neighbours_ang": "4 Ge at 2.451", "move_off_the_site_ang": 0.0, "bader_charge_e": 1.8, "gap_on_a_mesh_that_misses_the_band_edges_eV": 0.84}}, {"height_ang": -11.09, "role": "the reference", "stands_at_eV": 0.0, "r2SCAN": {"without_the_guest": {"stacking": "cubic", "neighbours_ang": "4 Ge at 2.460"}, "neighbours_ang": "4 Ge at 2.451", "move_off_the_site_ang": 0.0, "bader_charge_e": 1.8, "gap_on_a_mesh_that_misses_the_band_edges_eV": 0.87}}], "clean_fault_r2SCAN": {"energy_mJ_per_m2": 71.8, "expansion_along_the_normal_ang": 0.043, "volume_for_each_site_ang3": 22.95}, "perfect_crystal_r2SCAN": {"space_group": "Fd-3m (227)", "unstrained_cell_to_which_the_indices_refer": {"a_ang": 5.68, "b_ang": 5.68, "c_ang": 5.68, "alpha": 90.0, "beta": 90.0, "gamma": 90.0}, "bulk_modulus_at_fixed_shape_and_sites_GPa": 73, "unstrained_gap_on_its_own_denser_mesh_eV": 0.37}, "structures_r2SCAN": {"about": "The atoms are those nearest the guest, in Å from it, with z along the fault's normal.", "cell_ang": [[12.049, -6.957, 0.0], [0.0, 13.913, 0.0], [0.0, 0.0, 22.998]], "at_a_height_of_-1.23_ang": ["Al 0.000 0.000 0.000", "Ge 0.003 0.001 2.450", "Ge -2.004 -1.158 -0.811", "Ge 0.002 2.316 -0.812", "Ge 2.007 -1.157 -0.811", "Ge -4.018 -0.021 -0.006", "Ge -1.990 3.490 -0.006", "Ge 1.992 3.491 -0.006", "Ge -1.990 1.150 3.296", "Ge -2.027 -3.470 -0.006", "Ge 2.028 -3.470 -0.006", "Ge 4.020 -0.021 -0.006", "Ge 0.001 -2.301 3.296", "Ge 1.994 1.150 3.297", "Ge -2.020 -1.167 -3.282", "Ge 0.002 2.335 -3.282", "Ge 2.024 -1.167 -3.282", "Ge 0.001 0.000 -4.092"], "at_the_reference": ["Al 0.000 0.000 0.000", "Ge -2.002 1.155 -0.816", "Ge 2.002 1.155 -0.815", "Ge 0.001 -2.312 -0.815", "Ge 0.001 -0.001 2.453", "Ge -1.992 -1.151 3.291", "Ge 0.001 2.301 3.291", "Ge -2.025 1.169 -3.266", "Ge 2.026 1.169 -3.265", "Ge 2.027 3.469 -0.014", "Ge 1.994 -1.152 3.291", "Ge 0.001 -2.339 -3.265", "Ge -4.017 0.019 -0.014", "Ge -2.025 3.469 -0.014", "Ge 4.018 0.019 -0.014", "Ge -1.991 -3.489 -0.014", "Ge 1.992 -3.489 -0.014"]}, "run_times": ["r²SCAN relaxation of the perfect crystal, in VASP (2 atoms): 169 s on 16 vCPUs (AMD EPYC).", "r²SCAN relaxation of a fault, with single points of it and of the perfect crystal, in VASP (14 atoms): 325 s on 32 vCPUs (AMD EPYC).", "a search of a guest's sites and forms on the learned potential PET-MAD (168 atoms): 79 s on 16 vCPUs (AMD EPYC).", "r²SCAN runs of the wide cell without a guest, in VASP, 2 runs (168 atoms): 434 to 1,621 s each on 32 vCPUs (AMD EPYC).", "r²SCAN relaxation and single point of a guest at one site, in VASP, 6 runs (168 atoms): 1,128 to 1,435 s each on 32 vCPUs (AMD EPYC, Intel Xeon).", "HSE06 single points on r²SCAN's structures, in VASP, 4 runs (168 atoms): 1,622 to 2,296 s each on 32 vCPUs (AMD EPYC).", "PBEsol search for the perfect crystal's volume, in VASP (2 atoms): 15 s on 16 vCPUs (AMD EPYC).", "PBEsol single points on r²SCAN's structures, in VASP, 4 runs (168 atoms): 168 to 225 s each on 32 vCPUs (AMD EPYC, Intel Xeon)."]}